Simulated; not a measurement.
{"formula": "Y2PtAl6Ge4", "space_group": "R-3m", "property": "electric field gradients and quadrupole couplings", "method": {"name": "r²SCAN", "program": "dft", "known_error": "In our tests on 74 crystals, 83 quadrupole couplings of various elements lay typically 10% from the measured ones, and within 25% four times in five, though small ones can be far off."}, "notes": ["Spin–orbit coupling is left out, which can move the gradients at and beside Pt. In our tests it moved some heavy elements' by next to nothing, and Bi's in Bi₂Se₃ by over half."], "caution": "Some of these results are doubtful; see the notes after them.", "values": {"sites": null}, "structure": {"cell": {"a": 4.179, "c": 51.388}, "sites": [["Y", "6c", 0, 0, 0.4333], ["Pt", "3a", 0, 0, 0], ["Al", "6c", 0, 0, 0.0488], ["Al", "6c", 0, 0, 0.1847], ["Al", "6c", 0, 0, 0.3189], ["Ge", "6c", 0, 0, 0.1348], ["Ge", "6c", 0, 0, 0.2662]], "relaxed_in": "r²SCAN", "starting_structure": "a guess, made by putting other elements into another crystal's structure, and relaxing or resizing it with learned potentials"}, "ground_state": {"method": "r²SCAN", "program": "dft", "energy_above_hull_meV_per_atom": 0, "magnetic_order": "none"}, "notes_on_the_results": {"notes": ["The gradients are for atoms at rest. Vzz is the tensor's principal value of largest size, in 10²¹ V/m², and η its asymmetry. A site's number counts its element's sites in the structure's order. None is given as a value, since a gradient at Pt didn't settle.", "The gradient at Pt didn't settle, since its Vzz of about +2.06 changes by 1.51 on a coarser mesh of k-points.", "Vzz at other sites: Y +0.32, Al1 −2.54, Al2 −0.17, Al3 +3.29, Ge1 −1.31, Ge2 −2.27.", "At another element's site that isn't called unsure, a coarser mesh of k-points may change the gradient by up to a quarter, or by 0.04 × 10²¹ V/m² where it is small."]}, "run_times": {"this_property": ["r²SCAN single point with electric field gradients (13 atoms, 675 k-points, 800 eV cutoff): 23 s on 16 vCPUs (AMD EPYC).", "r²SCAN single point with electric field gradients (13 atoms, 361 k-points, 800 eV cutoff): 56 s on 4 vCPUs (AMD EPYC).", "Together these used 9.9 vCPU-minutes."]}}